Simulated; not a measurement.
{"formula": "VBr4F6", "space_group": "P2_1/c", "property": "orbital make-up of the electronic states", "method": {"name": "r²SCAN+rVV10, with Löwdin's projections of the states", "program": "our DFT code", "known_error": "In our tests on 61 crystals, our DFT code and VASP agreed within 0.05 eV on a centre and 1 point on a share nine times in ten, but another choice of orbitals often changes a share by 10 to 60% of itself, and typically moves a centre by 0.1 eV, or by 0.3 for an early metal's d and 0.7 for a metal's p."}, "notes": ["Our DFT code projects the states on free atoms' orbitals, made orthogonal by Löwdin's method, and our own script averages over energy, so counts and shares are approximate.", "A shell's centre is the mean energy of the middle 80% of its filled states, over all its element's atoms, and its marks are the means around their 10% and 90% points. Its count includes its share of the bonds, so a formally empty shell has one too.", "What a shell has below the lowest energy that is counted, as in the 2s bands of N, O and F, is left out, so its count can be short.", "Energies are from the valence-band top, and states are counted down to −12 eV. A shell may have gaps between its marks, so its centre is a mean and needn't be a level. Weight in a distant band can pull a mark far out, and the centre too.", "The shares of the highest filled and the lowest empty state are means over any states that are degenerate with them. Those within 0.3 eV can differ, since a flatter band nearby can outweigh that state.", "The rest of the states lies in shells that aren't named, such as most elements' outer s, or in no orbital, as between the atoms. Most metals' empty p shells aren't projected on, so their neighbours' counts and shares take in part of that weight.", "These states are calculated without spin–orbit coupling, which would split Br 4p.", "The remaining notes are on the crystal's structure and ground state.", "r²SCAN+rVV10 can choose the wrong magnetic order, or give one to a crystal that really has none."], "caution": "The crystal's structure or ground state is in some doubt; see the notes after the results.", "structure": {"cell": {"a": 5.328, "b": 10.583, "c": 7.355, "beta": 87.79}, "sites": [["V", "2a", 0, 0, 0], ["Br", "4e", 0.2331, 0.1309, 0.4546], ["Br", "4e", 0.4458, 0.6511, 0.8563], ["F", "4e", 0.1233, 0.5745, 0.2966], ["F", "4e", 0.0895, 0.635, 0.6318], ["F", "4e", 0.2926, 0.0713, 0.0356]], "relaxed_in": "r²SCAN+rVV10", "starting_structure": "a guess, made by putting other elements into another crystal's structure, and relaxing or resizing it with learned potentials"}, "values": {"filled_shells": {"V 3d": {"electrons_per_atom": 2.6, "centre_eV": -5.55, "lower_mark_eV": -6.1, "upper_mark_eV": -4.4}, "Br 4p": {"electrons_per_atom": 4.6, "centre_eV": -2.47, "lower_mark_eV": -5.1, "upper_mark_eV": -0.3}, "F 2p": {"electrons_per_atom": 5.5, "centre_eV": -3.86, "lower_mark_eV": -5.7, "upper_mark_eV": -2.5}}, "shares_within_0.3_eV_of_the_valence_band_top_percent": {"Br 4p": 97, "F 2p": 2, "V 3d": 1}, "shares_within_0.3_eV_of_the_conduction_band_bottom_percent": {"Br 4p": 97, "V 3d": 1, "F 2p": 1, "the rest": 1}, "shares_of_the_highest_filled_state_percent": {"Br 4p": 96, "F 2p": 3}, "shares_of_the_lowest_empty_state_percent": {"Br 4p": 95, "V 3d": 3, "F 2p": 2}, "other_spins_edge_below_the_valence_band_top_eV": 0.07, "other_spins_edge_above_the_conduction_band_bottom_eV": 0.91, "top_and_bottom_have_opposite_spins": true}, "ground_state": {"method": "r²SCAN+rVV10", "program": "our DFT code", "energy_above_hull_meV_per_atom": 0, "magnetic_order": "ferromagnetic", "kind_of_order_is_decided_in_this_method": false}, "notes_on_the_results": {"notes": ["The remaining notes are on the crystal's structure and ground state.", "The crystal's relaxation moved far from the starting structure.", "The magnetic order is undecided, since the lowest states are too close to rank with confidence.", "The gap depends on the order: in r²SCAN+rVV10 and on the same k-points, another state, with opposed spins and no net moment, has a gap that is 0.12 eV wider.", "In r²SCAN+rVV10, a gap as narrow as this crystal's is often half the real one, or less."]}, "run_times": {"this_property": ["Our DFT code, r²SCAN+rVV10 single point with density of states (22 atoms, 72 k-points, 528-point k-mesh for the density of states, spin-polarised): 1.8 min on 16 vCPUs (Intel Xeon)."]}}